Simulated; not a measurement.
{"formula": "Fr2LiNbS4", "space_group": "P-1", "property": "Bader charges", "method": {"name": "r²SCAN+rVV10, with Bader's analysis of the density", "program": "our DFT code", "known_error": "In our tests on over 100 crystals, our DFT code's and VASP's mean charges of an element differed by 0.01 e in the median, and by about 0.3 e at most, in perchlorates, where our DFT code's match a calculation with all the electrons."}, "notes": ["Sites are numbered by element in the order of the structure's list, and are given only where an element's atoms differ by 0.05 e or more.", "A Bader charge is not an oxidation state: in a salt it's usually smaller, and in an alloy it also counts how the atoms share the space.", "Our own script averages the atoms' charges, and gives any maximum of the density on a bond between two like atoms of a non-metal or metalloid to those atoms.", "The values leave out spin–orbit coupling.", "The remaining notes are on the crystal's structure and ground state.", "Nearly all the compounds of Fr from which the hull is built are copies of like elements' compounds, so a missing competing phase is likelier than usual.", "The gap in r²SCAN+rVV10 is typically 20 to 30% too narrow, by our tests."], "structure": {"cell": {"a": 6.976, "b": 7.358, "c": 9.909, "alpha": 97.36, "beta": 92.23, "gamma": 90.68}, "sites": [["Fr", "2i", 0.1299, 0.1933, 0.159], ["Fr", "2i", 0.3048, 0.7579, 0.506], ["Li", "2i", 0.4006, 0.6703, 0.0734], ["Nb", "2i", 0.2182, 0.2994, 0.7527], ["S", "2i", 0.0817, 0.693, 0.1647], ["S", "2i", 0.1958, 0.2592, 0.5224], ["S", "2i", 0.3859, 0.0684, 0.83], ["S", "2i", 0.3943, 0.5619, 0.8266]], "relaxed_in": "r²SCAN+rVV10", "starting_structure": "a guess, made by putting other elements into another crystal's structure, with its cell estimated from like compounds, by learned potentials and a fit to DFT's volumes"}, "values": {"mean_charges_e": {"Fr": 0.83, "Li": 0.89, "Nb": 1.93, "S": -1.12}, "charges_of_unlike_sites_e": {"S1": -1.14, "S2": -1.07, "S3": -1.08, "S4": -1.18}, "mean_basin_volumes_Å3": {"Fr": 42.8, "Li": 3.8, "Nb": 14.4, "S": 37.0}}, "ground_state": {"method": "r²SCAN+rVV10", "program": "our DFT code", "energy_above_hull_meV_per_atom": 0, "magnetic_order": "none"}, "run_times": {"this_property": ["Our DFT code, r²SCAN+rVV10 single point with Bader charges (16 atoms, 80 k-points): 30 s on 16 vCPUs (Intel Xeon)."]}}